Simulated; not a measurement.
{"formula": "CaPdPt2O6", "space_group": "Cmmm", "property": "effective masses", "method": {"name": "r²SCAN without spin–orbit coupling or phonons, as the bare bands' conductivity masses, averaged over each edge's carriers at 300 K", "program": "The DFT code and BoltzTraP2 26.3.1"}, "notes": ["A carrier's mass is the harmonic mean over directions.", "The distance to the next band is the least at one k-point, among the states within 0.1 eV of the edge.", "Spin–orbit coupling on its heavy atoms can change the masses markedly.", "Coordinates of k are in the reciprocal axes of the conventional cell."], "caution": "Some of these results are doubtful; see the notes after them.", "values": {"electron_mass_mₑ": 2.5, "electron_masses_by_direction_mₑ": {"along c": 1.7, "along a": 2.4, "along b": 4.4}, "electron_density_of_states_mass_mₑ": 3.5, "effective_density_of_conduction_states_at_300_K_per_cm3": 1.6e+20, "conduction_bottom_at": "zone-boundary point k = (0, 1, 0.5)", "distance_to_the_next_conduction_band_eV": 0.34, "hole_mass_mₑ": 1.6, "hole_masses_by_direction_mₑ": {"along c": 0.6, "along b": 9.1, "along a": 16}, "hole_density_of_states_mass_mₑ": 4.5, "effective_density_of_valence_states_at_300_K_per_cm3": 2.4e+20, "valence_top_at": "zone-boundary point k = (0, 1, 0.5)", "distance_to_the_next_valence_band_eV": 0.31}, "structure": {"cell": {"a": 7.23, "b": 10.198, "c": 3.206}, "sites": [["Ca", "2a", 0, 0, 0], ["Pd", "2b", 0.5, 0, 0], ["Pt", "4f", 0.25, 0.25, 0.5], ["O", "4j", 0, 0.1631, 0.5], ["O", "8p", 0.2064, 0.3695, 0]], "relaxed_in": "r²SCAN", "starting_structure": "a guess, made by putting other elements into another crystal's structure, and relaxing or resizing it with learned potentials"}, "ground_state": {"method": "r²SCAN", "program": "dft", "energy_above_hull_meV_per_atom": 0, "magnetic_order": "none"}, "notes_on_the_results": {"notes": ["The gap of these bands, 0.65 eV, is well under HSE06's with spin–orbit coupling, 1.88, so their edges may be other states than the real ones, or have other shapes.", "The remaining notes are on the crystal's structure and ground state.", "In our tests on compounds of Rh, Ir, Pd, Pt or Au with oxygen or a halogen, so narrow a gap in r²SCAN was typically 45 to 65% narrower than HSE06's, which may itself be too wide."], "on_the_method": {"known_error": "These bands' gap is far from HSE06's, which our tests don't cover, and a light band's mass can then be off by a factor of two or more."}}, "run_times": {"this_property": ["r²SCAN single point with band energies, 2 runs (10 atoms, 180 k-points): 10 s (bands at 1 k-point) and 12 s (bands at 80 k-points) on 4 vCPUs (AMD EPYC).", "r²SCAN single point with band energies, 4 runs (10 atoms, 180 k-points): from 7 s to 16 s (both of those: bands at 320 k-points) on 16 vCPUs (AMD EPYC), summing to 41 s.", "BoltzTraP2, band interpolation and Boltzmann transport (10 atoms, 4 bands, 578 irreducible k-points): 7 s on 4 vCPUs (AMD EPYC).", "Together these used 13 vCPU-minutes."]}}